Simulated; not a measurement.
{"material": "P6₃/mmc Mg₃BN₃(10-12) on Pnma GeS(100)", "family": "junctions of semiconductors and insulators", "design": {"substrate": "GeS", "film": "Mg3BN3", "fit": 1}, "method": "One abrupt interface between two stoichiometric slabs in vacuum, at 0 K, with the film strained to the substrate. Indices are on the axes of each space group's standard setting. Each crystal was relaxed beforehand in r²SCAN+rVV10 in VASP. The learned potential PET-MAD ranked its faces and endings, and with D3 chose the arrangement, and but for magnetic metals and some other magnets set the film's thinning and inner displacements and each slab's far face, which DFT holds as they are. r²SCAN+rVV10 in our DFT code (PAW, 480 eV, dipole correction) relaxed up to 6 Å on each side of the interface, and the same atoms of each slab alone, for up to three pairs of endings. The values are those of the pair with the highest work of separation less the cost of its two cuts, which is the potential's less what the bare slabs gain in DFT. That pair's bare film is then compared, by its shape, with a table, made once beforehand, of the substrates that this library's calculations relaxed for the same cut of its face. Here the most like of them lies clearly above the lowest in a cell that tiles this one, of those with no more paired anions. So the film is also started from that lowest slab, strained to fit, and relaxed and run in the same way as the search's. It ends 0.25 J/m² lower, so the work of separation, the film's bare levels and the dipole are that film's. The field that carries the film's band edges to the interface in the joined cell is still fitted with the search's own film. Band edges are those of the unstrained bulk crystals in HSE06, plus any spin–orbit shift, lined up by the atoms' potentials in each slab's middle, and followed to the interface along any field there. The spin–orbit shifts of GeS are from r²SCAN in VASP.", "check_against_measurements": {"summary": "The valence offsets were compared with published measurements on 103 pairs, whatever face was measured, and the conduction offsets on 40, many of them derived from measured gaps. They were 0.91 and 0.93 eV off (root mean square). Half of the valence offsets were within 0.38 eV, but 19 missed by over 1 eV, and the worst by 3.9 eV. Sorted afterwards, those with a face that is said to be made neutral by a partly filled plane, or with a warning of a field, did no better than predicting no change, and those with a gap of over 6 eV were about 1.2 eV off. The work and the dipole are unchecked. About a fifth of the library was added after this comparison: most of its magnets, ordered alloys and semimetals, every crystal of over 24 atoms, and those with Pr, Nd or a noble gas.", "properties": {"valence offset": {"bar": "missed, with a mean error in a change of 0.92 eV, against a bar of 0.35 and 1.76 for predicting no change", "least_change_taken_as_resolved": "0.95 eV"}, "conduction offset": {"bar": "missed, with a mean error in a change of 0.70 eV, against a bar of 0.35 and 1.42 for predicting no change", "least_change_taken_as_resolved": "0.95 eV"}}}, "warnings": ["Nothing tests how far the two crystals would react in time, or whether this interface could be grown. Other faces, endings or oxygen contents can give very different values."], "caution": "Some of these results are doubtful; see the notes after them.", "substrate": {"formula": "GeS", "space_group": "Pnma", "lattice_lengths_A": [10.519, 3.602, 4.409], "face": "(100)", "cells_in_the_ending": 1, "outer_planes_before_relaxing": "GeS, GeS at 2.5 Å", "on_the_relaxed_bare_face": "each element's outermost atom lies at a depth of 0.0 Å for Ge and 0.3 Å for S", "hse06_gap_eV": 1.69, "r2scan_rvv10_gap_without_spin_orbit_coupling_eV": 1.3, "spin_orbit_coupling_included": true, "bare_ionisation_energy_eV": 5.16, "bare_electron_affinity_eV": 3.47}, "film": {"formula": "Mg3BN3", "space_group": "P6_3/mmc", "lattice_lengths_A": [3.521, 3.521, 15.99], "face": "(10-12)", "cells_in_the_ending": 1, "outer_planes_before_relaxing": "Mg₂, MgN₃ at 1.0 Å, MgB₂ at 1.5 Å, N₃ at 1.9 Å (the cut goes through a plane of Mg₄, and leaves it partly filled, with Mg₂)", "on_the_relaxed_bare_face": "each element's outermost atom lies at a depth of 0.0 Å for Mg, 0.2 Å for N and 0.9 Å for B", "note": "The lattice lengths are the unstrained crystal's, and the bare levels the strained film's.", "hse06_gap_eV": 2.58, "r2scan_rvv10_gap_without_spin_orbit_coupling_eV": 1.81, "spin_orbit_coupling_included": false, "bare_ionisation_energy_eV": 4.48, "bare_electron_affinity_eV": 1.9}, "fit": "1 cell of Mg₃BN₃(10-12) on 4 of GeS(100), with [1-210] along [010], in 63.5 Å² and 178 atoms; the film is strained by +3.1% and +2.3% in the plane and −2.5% along its normal", "values": {"valence_offset_eV": -0.98, "conduction_offset_eV": -0.09, "work_of_separation_J_per_m2": 1.14, "shortest_distance_across_A": 1.91, "interface_dipole_eV": -1.66, "alignment": "between types I and II, as the two conduction edges are nearly level"}, "standard_errors": {"valence_offset_eV": 0.08, "conduction_offset_eV": 0.08, "interface_dipole_eV": 0.08}, "definitions": {"valence_offset_eV": "The film's valence edge less the substrate's.", "conduction_offset_eV": "The film's conduction edge less the substrate's.", "work_of_separation_J_per_m2": "The energy to part the interface into two relaxed slabs, with the film still strained.", "shortest_distance_across_A": "The shortest distance between an atom of the substrate and one of the film.", "interface_dipole_eV": "How far joining raises the film's levels against the substrate's, from where a common vacuum level puts them.", "standard_errors": "Rough allowances for tied endings, a field in a slab, charge in r²SCAN's bands or a semimetal's gap on the k-mesh. They aren't statistical, and leave out the method's own error."}, "search": ["the learned potential PET-MAD, with D3's dispersion, relaxed 32 placings of 2 pairs of endings, and has a work of separation of 1.38 J/m² for this one, against its own bare slabs", "GeS ends, before relaxing and in one cell of its face, in GeS, GeS at 2.5 Å", "Mg₃BN₃ ends, before relaxing and in one cell of its face, in Mg₂, MgN₃ at 1.0 Å, MgB₂ at 1.5 Å, N₃ at 1.9 Å (the cut goes through a plane of Mg₄, and leaves it partly filled, with Mg₂)"], "other_endings": ["with Mg₃BN₃ ending in N, Mg₂ at 0.8 Å, MgN₂ at 2.0 Å, MgB₂ at 2.5 Å (the cut goes through a plane of MgN₃, and leaves it partly filled, with N), the search's own cells rank 0.33 J/m² behind in the same DFT, and that pair was taken no further"], "bonding": "shortest distance across 1.91 Å (N–Ge, the film's atom first); contacts within 1.17 times their covalent radii and 0.7 Å of both atoms' shortest: N–Ge 3.1 per nm² at 1.91–1.92 Å, Mg–S 4.7 per nm² at 2.54–2.61 Å, Mg–Ge 1.6 per nm² at 2.67 Å", "structure": {"cell_A": [[3.602, 0.0, 0.0], [0.0, 17.637, 0.0], [0.0, 0.0, 60.48]], "symbols": "Ge S S Ge Ge S S Ge Ge S S Ge Ge S S Ge Ge S S Ge Ge S S Ge Ge S S Ge Ge S S Ge Ge S S Ge Ge S S Ge Ge S S Ge Ge S S Ge Ge S S Ge Ge S S Ge Ge S S Ge Ge S S Ge Ge S S Ge Ge S S Ge Ge S S Ge Ge S S Ge Mg Mg N N N Mg B B Mg N N N Mg Mg Mg Mg N N N Mg B B Mg N N N Mg Mg Mg Mg N N N Mg B B Mg N N N Mg Mg Mg Mg N N N Mg B B Mg N N N Mg Mg Mg Mg N N N Mg B B Mg N N N Mg Mg Mg Mg N N N Mg B B Mg N N N Mg Mg Mg Mg N N N Mg B B Mg N N N Mg Mg", "substrate_atoms": 80, "positions_from_the_learned_potential_A": [[2.7, 2.65, 7.75], [0.9, 4.25, 8.06], [2.7, 2.06, 10.09], [0.9, 0.46, 10.39], [2.7, 3.83, 13.11], [0.9, 2.24, 13.41], [2.7, 0.03, 15.48], [0.9, 1.63, 15.77], [2.7, 2.78, 18.37], [0.9, 4.38, 18.67], [2.7, 2.17, 20.74], [0.9, 0.58, 21.03], [2.7, 3.83, 23.63], [0.9, 2.24, 23.93], [2.7, 0.03, 26.0], [0.9, 1.63, 26.29], [2.7, 2.87, 28.54], [0.9, 4.21, 29.26], [2.65, 2.32, 32.57], [0.82, 0.82, 33.2], [2.7, 7.06, 7.75], [0.9, 8.66, 8.06], [2.7, 6.47, 10.09], [0.9, 4.87, 10.39], [2.7, 8.24, 13.11], [0.9, 6.64, 13.41], [2.7, 4.44, 15.48], [0.9, 6.03, 15.77], [2.7, 7.19, 18.37], [0.9, 8.79, 18.67], [2.7, 6.58, 20.74], [0.9, 4.99, 21.03], [2.7, 8.24, 23.63], [0.9, 6.64, 23.93], [2.7, 4.44, 26.0], [0.9, 6.03, 26.29], [2.69, 6.74, 29.81], [0.9, 8.38, 29.2], [2.68, 6.86, 32.27], [0.66, 4.28, 32.63], [2.7, 11.46, 7.75], [0.9, 13.07, 8.06], [2.7, 10.87, 10.09], [0.9, 9.28, 10.39], [2.7, 12.65, 13.11], [0.9, 11.05, 13.41], [2.7, 8.85, 15.48], [0.9, 10.44, 15.77], [2.7, 11.6, 18.37], [0.9, 13.2, 18.67], [2.7, 10.99, 20.74], [0.9, 9.4, 21.03], [2.7, 12.65, 23.63], [0.9, 11.05, 23.93], [2.7, 8.85, 26.0], [0.9, 10.44, 26.29], [2.7, 11.89, 28.7], [0.9, 13.42, 29.14], [2.7, 11.02, 31.05], [0.9, 9.43, 31.22], [2.7, 15.87, 7.75], [0.9, 17.47, 8.06], [2.7, 15.28, 10.09], [0.9, 13.69, 10.39], [2.7, 17.06, 13.11], [0.9, 15.46, 13.41], [2.7, 13.26, 15.48], [0.9, 14.85, 15.77], [2.7, 16.01, 18.37], [0.9, 17.61, 18.67], [2.7, 15.4, 20.74], [0.9, 13.81, 21.03], [2.7, 17.06, 23.63], [0.9, 15.46, 23.93], [2.7, 13.26, 26.0], [0.9, 14.85, 26.29], [2.69, 16.44, 29.06], [0.89, 0.28, 29.42], [2.7, 15.47, 31.46], [0.9, 13.87, 31.56], [2.58, 10.67, 52.61], [0.76, 13.22, 52.73], [1.14, 17.0, 51.29], [2.58, 8.75, 51.76], [0.78, 11.34, 52.07], [0.83, 5.0, 51.49], [0.86, 15.76, 51.36], [2.61, 7.44, 51.54], [0.78, 9.49, 51.0], [0.85, 3.16, 50.84], [0.71, 14.39, 51.15], [2.63, 6.14, 51.2], [0.86, 1.13, 50.47], [0.77, 12.5, 50.1], [2.65, 3.25, 49.96], [2.56, 14.71, 49.95], [2.68, 1.02, 49.09], [0.78, 9.73, 48.96], [2.57, 12.68, 49.17], [2.63, 6.16, 48.99], [2.64, 17.36, 48.75], [0.8, 8.44, 48.61], [2.58, 10.79, 48.42], [2.63, 4.28, 48.17], [2.63, 16.07, 48.3], [0.83, 7.14, 48.28], [2.63, 2.33, 47.44], [2.63, 13.51, 47.28], [0.83, 4.68, 47.3], [0.83, 15.8, 47.13], [0.83, 2.12, 46.32], [2.63, 10.93, 46.33], [0.83, 13.87, 46.39], [0.83, 7.38, 46.14], [0.83, 0.84, 45.91], [2.63, 9.66, 45.9], [0.83, 11.93, 45.67], [0.83, 5.44, 45.42], [0.83, 17.2, 45.49], [2.63, 8.38, 45.48], [0.83, 3.51, 44.68], [0.83, 14.63, 44.51], [2.63, 5.8, 44.53], [2.63, 16.92, 44.35], [2.63, 3.24, 43.54], [0.83, 12.05, 43.55], [2.63, 14.99, 43.61], [2.63, 8.5, 43.36], [2.63, 1.96, 43.13], [0.83, 10.78, 43.13], [2.63, 13.05, 42.89], [2.63, 6.56, 42.64], [2.63, 0.68, 42.71], [0.83, 9.5, 42.7], [2.63, 4.63, 41.9], [2.63, 15.75, 41.73], [0.83, 6.92, 41.75], [0.83, 0.4, 41.57], [0.83, 4.36, 40.76], [2.63, 13.17, 40.77], [0.83, 16.11, 40.83], [0.83, 9.62, 40.58], [0.83, 3.08, 40.35], [2.63, 11.9, 40.35], [0.83, 14.17, 40.11], [0.83, 7.68, 39.86], [0.83, 1.8, 39.93], [2.63, 10.62, 39.92], [0.83, 5.75, 39.12], [0.82, 16.84, 38.91], [2.63, 8.16, 39.02], [2.63, 1.55, 38.79], [2.63, 5.37, 37.92], [0.83, 14.45, 37.99], [2.62, 17.29, 37.97], [2.64, 10.81, 37.82], [2.62, 4.11, 37.45], [0.83, 13.14, 37.65], [2.63, 15.35, 37.26], [2.64, 8.88, 37.13], [2.62, 2.84, 36.98], [0.84, 11.85, 37.33], [2.64, 6.94, 36.48], [2.62, 0.59, 36.17], [0.84, 9.09, 36.17], [0.81, 2.81, 35.74], [0.85, 6.96, 35.36], [2.62, 15.34, 35.12], [0.81, 0.77, 35.1], [0.85, 11.93, 35.25], [0.81, 5.7, 34.92], [2.64, 14.02, 34.77], [0.82, 16.25, 34.61], [0.85, 10.06, 34.33], [0.75, 4.45, 34.51], [2.65, 12.71, 34.56], [0.87, 8.12, 33.53], [2.65, 10.74, 33.62]], "relaxed_positions_A": [[2.7, 2.65, 7.75], [0.9, 4.25, 8.06], [2.7, 2.06, 10.09], [0.9, 0.46, 10.39], [2.7, 3.83, 13.11], [0.9, 2.24, 13.41], [2.7, 0.03, 15.48], [0.9, 1.63, 15.77], [2.7, 2.78, 18.37], [0.9, 4.38, 18.67], [2.7, 2.17, 20.74], [0.9, 0.58, 21.03], [2.7, 3.83, 23.63], [0.9, 2.24, 23.93], [2.7, 0.03, 26.0], [0.9, 1.63, 26.29], [2.7, 2.93, 28.46], [0.9, 4.23, 29.24], [2.63, 2.37, 32.51], [0.82, 0.87, 33.17], [2.7, 7.06, 7.75], [0.9, 8.66, 8.06], [2.7, 6.47, 10.09], [0.9, 4.87, 10.39], [2.7, 8.24, 13.11], [0.9, 6.64, 13.41], [2.7, 4.44, 15.48], [0.9, 6.03, 15.77], [2.7, 7.19, 18.37], [0.9, 8.79, 18.67], [2.7, 6.58, 20.74], [0.9, 4.99, 21.03], [2.7, 8.24, 23.63], [0.9, 6.64, 23.93], [2.7, 4.44, 26.0], [0.9, 6.03, 26.29], [2.69, 6.72, 29.79], [0.89, 8.35, 29.16], [2.68, 6.83, 32.24], [0.73, 4.31, 32.6], [2.7, 11.46, 7.75], [0.9, 13.07, 8.06], [2.7, 10.87, 10.09], [0.9, 9.28, 10.39], [2.7, 12.65, 13.11], [0.9, 11.05, 13.41], [2.7, 8.85, 15.48], [0.9, 10.44, 15.77], [2.7, 11.6, 18.37], [0.9, 13.2, 18.67], [2.7, 10.99, 20.74], [0.9, 9.4, 21.03], [2.7, 12.65, 23.63], [0.9, 11.05, 23.93], [2.7, 8.85, 26.0], [0.9, 10.44, 26.29], [2.7, 11.89, 28.62], [0.9, 13.42, 29.09], [2.69, 11.0, 30.99], [0.89, 9.42, 31.17], [2.7, 15.87, 7.75], [0.9, 17.47, 8.06], [2.7, 15.28, 10.09], [0.9, 13.69, 10.39], [2.7, 17.06, 13.11], [0.9, 15.46, 13.41], [2.7, 13.26, 15.48], [0.9, 14.85, 15.77], [2.7, 16.01, 18.37], [0.9, 17.61, 18.67], [2.7, 15.4, 20.74], [0.9, 13.81, 21.03], [2.7, 17.06, 23.63], [0.9, 15.46, 23.93], [2.7, 13.26, 26.0], [0.9, 14.85, 26.29], [2.7, 16.43, 28.98], [0.9, 0.28, 29.34], [2.7, 15.46, 31.39], [0.9, 13.88, 31.5], [2.58, 10.67, 52.6], [0.76, 13.22, 52.73], [1.13, 17.0, 51.28], [2.58, 8.75, 51.76], [0.78, 11.34, 52.06], [0.83, 5.0, 51.48], [0.86, 15.75, 51.36], [2.61, 7.43, 51.53], [0.78, 9.48, 50.99], [0.84, 3.15, 50.83], [0.71, 14.39, 51.15], [2.63, 6.13, 51.19], [0.86, 1.12, 50.46], [0.76, 12.49, 50.09], [2.65, 3.25, 49.96], [2.56, 14.71, 49.95], [2.68, 1.01, 49.09], [0.78, 9.73, 48.95], [2.57, 12.68, 49.16], [2.63, 6.15, 48.98], [2.64, 17.36, 48.74], [0.8, 8.43, 48.6], [2.58, 10.78, 48.42], [2.63, 4.28, 48.17], [2.63, 16.07, 48.29], [0.83, 7.13, 48.28], [2.63, 2.33, 47.43], [2.63, 13.5, 47.28], [0.83, 4.68, 47.3], [0.83, 15.8, 47.13], [0.83, 2.11, 46.31], [2.63, 10.93, 46.32], [0.83, 13.86, 46.39], [0.83, 7.38, 46.13], [0.83, 0.83, 45.9], [2.63, 9.65, 45.9], [0.83, 11.93, 45.66], [0.83, 5.44, 45.41], [0.83, 17.19, 45.49], [2.63, 8.38, 45.48], [0.83, 3.5, 44.67], [0.83, 14.62, 44.5], [2.63, 5.8, 44.52], [2.63, 16.92, 44.35], [2.63, 3.23, 43.53], [0.83, 12.05, 43.54], [2.63, 14.98, 43.61], [2.63, 8.5, 43.36], [2.63, 1.95, 43.12], [0.83, 10.77, 43.12], [2.63, 13.05, 42.88], [2.63, 6.56, 42.63], [2.63, 0.67, 42.71], [0.83, 9.5, 42.7], [2.63, 4.62, 41.89], [2.63, 15.74, 41.72], [0.83, 6.92, 41.74], [0.83, 0.4, 41.57], [0.83, 4.35, 40.75], [2.63, 13.17, 40.76], [0.83, 16.1, 40.83], [0.83, 9.62, 40.58], [0.83, 3.07, 40.34], [2.63, 11.89, 40.34], [0.83, 14.17, 40.1], [0.83, 7.68, 39.85], [0.83, 1.79, 39.93], [2.63, 10.62, 39.92], [0.83, 5.74, 39.11], [0.82, 16.84, 38.9], [2.63, 8.16, 39.0], [2.63, 1.56, 38.79], [2.63, 5.38, 37.91], [0.82, 14.46, 37.97], [2.62, 17.29, 37.96], [2.64, 10.82, 37.83], [2.62, 4.12, 37.44], [0.83, 13.15, 37.64], [2.62, 15.35, 37.24], [2.64, 8.9, 37.12], [2.61, 2.84, 36.98], [0.84, 11.85, 37.33], [2.64, 6.95, 36.44], [2.62, 0.61, 36.16], [0.84, 9.1, 36.15], [0.81, 2.83, 35.73], [0.85, 6.99, 35.34], [2.62, 15.36, 35.1], [0.81, 0.78, 35.09], [0.85, 11.95, 35.25], [0.82, 5.72, 34.91], [2.63, 14.03, 34.78], [0.82, 16.27, 34.57], [0.85, 10.08, 34.3], [0.78, 4.46, 34.5], [2.65, 12.72, 34.58], [0.87, 8.13, 33.5], [2.65, 10.78, 33.59]], "largest_force_eV_per_A": 0.038}, "notes_on_the_results": {"warnings": ["The slab of Mg₃BN₃ carries a field, by which its levels are put 0.55 eV lower at the interface than in its middle. The values are less sure for that.", "Alone, the slab of Mg₃BN₃ has states deep in its gap, as a face that isn't fully reconstructed does. Its bare levels, the dipole and the work may therefore be far from a real surface's, and so may the line-up where the crystals hardly bond.", "The joined cell has next to no gap in r²SCAN, so the offsets depend on how the states there are filled.", "The joined cell has rearranged, moving an atom of Ge in GeS by 1.6 Å, and another search could end elsewhere.", "Alone, the slab of Mg₃BN₃ has rearranged, moving an atom of N by 1.8 Å. Its bare levels are that slab's, and the work is measured against it.", "The joined cell is the search's own, and wasn't started again from the lower bare film, so it may not be the lowest. A lower one would have a higher work, and could have another line-up and dipole.", "The comparison with measurements had each search's own bare slabs and joined cell, so it doesn't test a work that is found this way."]}, "run_times": ["structure search with the learned potential PET-MAD and D3 (178 atoms): 661 s on 16 vCPUs (AMD EPYC).", "r²SCAN+rVV10 potentials and edges of a bulk crystal in our DFT code, 2 runs (8 to 14 atoms): 5 to 6 s each on 16 vCPUs (AMD EPYC, Intel Xeon).", "HSE06 band edges of a bulk crystal in our DFT code, 2 runs (8 to 14 atoms): 6 to 7 s each on 16 vCPUs (AMD EPYC).", "r²SCAN+rVV10 relaxation of a slab in our DFT code, 5 runs (80 to 178 atoms): 119 to 2,753 s each on 16 vCPUs (AMD EPYC, Intel Xeon).", "r²SCAN+rVV10 single point of a slab in our DFT code, 5 runs (80 to 178 atoms): 63 to 392 s each on 16 vCPUs (AMD EPYC, Intel Xeon).", "r²SCAN+rVV10 relaxation of the film that starts from the table's slab in our DFT code (98 atoms): 264 s on 16 vCPUs (Intel Xeon).", "r²SCAN+rVV10 single point of the film that starts from the table's slab in our DFT code (98 atoms): 99 s on 16 vCPUs (Intel Xeon).", "HSE06 band edges of GeS, at listed points and over the zone, in our DFT code (8 atoms): 12 s on 16 vCPUs (AMD EPYC).", "HSE06 band edges of Mg₃BN₃, at listed points and over the zone, in our DFT code (14 atoms): 11 s on 16 vCPUs (Intel Xeon)."]}